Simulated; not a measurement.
{"material": "I4/mmm WSi₂(001) on P2₁2₁2₁ KAs(001)", "family": "metals on semiconductors and insulators", "design": {"substrate": "KAs", "film": "WSi2", "fit": 1}, "method": "One abrupt interface between two stoichiometric slabs in vacuum, at 0 K, with the film strained to the substrate. Indices are on the axes of each space group's standard setting. Each crystal was relaxed beforehand in r²SCAN+rVV10 in VASP. The learned potential PET-MAD ranked its faces and endings, and with D3 chose the arrangement, and but for magnetic metals and some other magnets set the film's thinning and inner displacements and each slab's far face, which DFT holds as they are. r²SCAN+rVV10 in our DFT code (PAW, 480 eV, dipole correction) relaxed up to 6 Å on each side of the interface, and the same atoms of each slab alone, for up to three pairs of endings. The values are those of the pair with the highest work of separation less the cost of its two cuts, which is the potential's less what the bare slabs gain in DFT. Band edges are those of the unstrained bulk crystals in HSE06, plus any spin–orbit shift from r²SCAN in VASP, lined up by the atoms' potentials in each slab's middle, and followed to the interface along any field there.", "check_against_measurements": {"summary": "The barriers were compared with published measurements on 249 pairs, whatever face was measured and with a pair's two barriers related by its measured gap, and were 0.45 eV off for electrons and 0.53 for holes (root mean square), with the largest misses on wide gaps. Their differences between two substrates under one metal beat predicting none, though for electrons only narrowly without the gaps of over 5 eV, but those between two metals on one substrate didn't: they were 0.44 eV off against 0.38, though 70% of those measured at 0.2 eV or more had the right sign. The works were compared with those of 62 pairs, mostly from liquid drops on ceramics or glass and then raised by 28% (the median by which the solid metals' calculated surface energies exceed their liquids' measured surface tensions), and were 0.76 J/m² too high on average, most of all on nitrides, SiC and diamond, and their differences were worse than predicting none (1.04 against 0.54 J/m²). The dipole is unchecked. Where two metals' barriers were calculated to differ by 0.65 eV or more, the measured difference was typically a third of that, so a ranking of metals is the calculation's, and may not hold in real contacts. The 25 electron barriers that were calculated at 0.6 eV or less, with 1.5 eV or more for holes, were 0.5 eV too low on average. About a fifth of the library was added after this comparison: most of its magnets, ordered alloys and semimetals, every crystal of over 24 atoms, and those with Pr, Nd or a noble gas. Eleven electron barriers with those metals, seven of them Cr's, were then 0.77 eV off, or 0.43 without Cr on BN, which was 2.2 eV too low. Three more were stopped unfinished.", "properties": {"electron barrier": {"bar": "missed, with an error in a change of substrate of 0.63 eV, against a bar of 0.40 and 1.31 for predicting no change", "least_change_taken_as_resolved": "0.65 eV"}, "hole barrier": {"bar": "missed, with an error in a change of substrate of 0.80 eV, against a bar of 0.40 and 1.71 for predicting no change", "least_change_taken_as_resolved": "0.8 eV"}}, "failed": {"a barrier's change between two metals on one substrate": "an error of 0.44 eV, against a bar of 0.40 and 0.38 for predicting no change", "work of separation": "an error in a change of 1.04 J/m², against a bar of 0.45 and 0.54 for predicting no change"}}, "known_limit": "Against measurements of liquid metals on crystals with a gap, this method's works of separation did worse than predicting no change. They are those of ideal, clean faces, and can be many times the measured ones, above all on diamond, SiC and nitrides.", "warnings": ["Nothing tests how far the two crystals would react in time, or whether this interface could be grown. Other faces, endings or oxygen contents can give very different values."], "caution": "Some of these results are doubtful; see the notes after them.", "substrate": {"formula": "KAs", "space_group": "P2_12_12_1", "lattice_lengths_A": [6.401, 6.633, 11.551], "face": "(001)", "cells_in_the_ending": 1, "outer_planes_before_relaxing": "K, As at 1.2 Å, K at 1.5 Å, As at 2.1 Å", "on_the_relaxed_bare_face": "each element's outermost atom lies at a depth of 0.0 Å for K and 1.0 Å for As", "hse06_gap_eV": 1.35, "r2scan_rvv10_gap_without_spin_orbit_coupling_eV": 1.0, "spin_orbit_coupling_included": true, "bare_ionisation_energy_eV": 2.16, "bare_electron_affinity_eV": 0.82}, "film": {"formula": "WSi2", "space_group": "I4/mmm", "lattice_lengths_A": [3.204, 3.204, 7.795], "face": "(001)", "cells_in_the_ending": 1, "outer_planes_before_relaxing": "Si, W at 1.3 Å, Si at 2.6 Å", "on_the_relaxed_bare_face": "each element's outermost atom lies at a depth of 0.0 Å for Si and 1.2 Å for W", "note": "The lattice lengths are the unstrained crystal's, and the bare levels the strained film's.", "bare_work_function_eV": 4.58}, "fit": "4 cells of WSi₂(001) on 1 of KAs(001), with [010] along [100], in 42.5 Å² and 68 atoms; the film is strained by +3.5% and −0.1% in the plane and −0.5% along its normal", "values": {"electron_barrier_eV": 1.17, "hole_barrier_eV": 0.18, "work_of_separation_J_per_m2": 0.6, "shortest_distance_across_A": 3.23, "interface_dipole_eV": 2.6}, "standard_errors": {"electron_barrier_eV": 0.2, "hole_barrier_eV": 0.2, "interface_dipole_eV": 0.2}, "definitions": {"electron_barrier_eV": "The substrate's conduction edge less the Fermi level.", "hole_barrier_eV": "The Fermi level less the substrate's valence edge.", "work_of_separation_J_per_m2": "The energy to part the interface into two relaxed slabs, with the film still strained.", "shortest_distance_across_A": "The shortest distance between an atom of the substrate and one of the film.", "interface_dipole_eV": "How far joining raises the film's levels against the substrate's, from where a common vacuum level puts them.", "standard_errors": "Rough allowances for tied endings, a field in a slab, charge in r²SCAN's bands or a semimetal's gap on the k-mesh. They aren't statistical, and leave out the method's own error."}, "search": ["the learned potential PET-MAD, with D3's dispersion, relaxed 32 placings, and has a work of separation of 0.61 J/m² for this one", "KAs ends, before relaxing and in one cell of its face, in K, As at 1.2 Å, K at 1.5 Å, As at 2.1 Å", "WSi₂ ends, before relaxing and in one cell of its face, in Si, W at 1.3 Å, Si at 2.6 Å"], "other_endings": [], "bonding": "shortest distance across 3.23 Å (Si–K, the film's atom first); contacts within 1.17 times their covalent radii and 0.7 Å of both atoms' shortest: Si–K 14.1 per nm² at 3.23–3.60 Å, W–K 2.4 per nm² at 3.66 Å", "structure": {"cell_A": [[6.401, 0.0, 0.0], [0.0, 6.633, 0.0], [0.0, 0.0, 48.0]], "symbols": "K As K As As K As K K As K As As K As K K As K As As K As K K As K As As K As K Si W Si Si W Si Si W Si Si W Si Si W Si Si W Si Si W Si Si W Si Si W Si Si W Si Si W Si Si W Si", "substrate_atoms": 32, "positions_from_the_learned_potential_A": [[4.2, 2.47, 6.84], [1.05, 2.15, 7.92], [5.98, 5.92, 8.32], [2.66, 0.42, 8.77], [5.84, 2.9, 9.64], [2.61, 4.04, 10.15], [4.29, 1.17, 10.51], [1.11, 0.99, 11.67], [5.31, 4.33, 12.52], [2.11, 4.49, 13.68], [3.82, 0.72, 14.04], [0.59, 6.21, 14.62], [3.79, 3.74, 15.37], [0.62, 2.6, 15.96], [5.31, 5.46, 16.31], [2.11, 5.62, 17.47], [4.29, 2.3, 18.3], [1.09, 2.14, 19.46], [5.78, 5.91, 19.81], [2.61, 0.42, 20.4], [5.81, 2.9, 21.15], [2.58, 4.04, 21.73], [4.29, 1.17, 22.09], [1.09, 1.01, 23.25], [5.3, 4.05, 24.21], [2.09, 4.34, 25.26], [3.73, 0.64, 25.61], [0.49, 6.1, 26.03], [3.7, 3.63, 27.02], [0.29, 2.42, 28.08], [5.34, 5.36, 27.77], [2.3, 5.92, 28.65], [0.94, 4.21, 41.16], [5.74, 5.87, 39.92], [0.94, 4.21, 38.67], [5.74, 5.87, 37.37], [0.94, 4.22, 36.1], [5.74, 5.88, 34.82], [0.94, 4.21, 33.52], [5.73, 5.87, 32.28], [0.9, 4.21, 31.02], [4.14, 4.21, 41.16], [2.54, 5.87, 39.92], [4.14, 4.21, 38.67], [2.54, 5.87, 37.37], [4.14, 4.22, 36.1], [2.54, 5.87, 34.82], [4.13, 4.21, 33.52], [2.54, 5.87, 32.27], [4.17, 4.21, 31.02], [0.94, 0.9, 41.16], [5.74, 2.56, 39.92], [0.94, 0.9, 38.67], [5.74, 2.56, 37.37], [0.94, 0.9, 36.1], [5.74, 2.56, 34.82], [0.94, 0.9, 33.52], [5.73, 2.56, 32.27], [0.9, 0.9, 31.01], [4.14, 0.9, 41.16], [2.54, 2.56, 39.92], [4.14, 0.9, 38.67], [2.54, 2.56, 37.37], [4.14, 0.9, 36.1], [2.54, 2.56, 34.81], [4.13, 0.9, 33.52], [2.53, 2.56, 32.25], [4.16, 0.9, 31.01]], "relaxed_positions_A": [[4.2, 2.47, 6.84], [1.05, 2.15, 7.92], [5.98, 5.92, 8.32], [2.66, 0.42, 8.77], [5.84, 2.9, 9.64], [2.61, 4.04, 10.15], [4.29, 1.17, 10.51], [1.11, 0.99, 11.67], [5.31, 4.33, 12.52], [2.11, 4.49, 13.68], [3.82, 0.72, 14.04], [0.59, 6.21, 14.62], [3.79, 3.74, 15.37], [0.62, 2.6, 15.96], [5.31, 5.46, 16.31], [2.11, 5.62, 17.47], [4.29, 2.3, 18.3], [1.09, 2.14, 19.46], [5.78, 5.91, 19.81], [2.61, 0.42, 20.4], [5.81, 2.9, 21.15], [2.58, 4.04, 21.73], [4.29, 1.17, 22.09], [1.09, 1.01, 23.25], [5.3, 4.07, 24.17], [2.12, 4.29, 25.27], [3.78, 0.63, 25.54], [0.54, 6.09, 26.04], [3.72, 3.62, 27.04], [0.36, 2.4, 27.97], [5.39, 5.34, 27.79], [2.36, 6.0, 28.63], [0.93, 4.22, 41.19], [5.72, 5.88, 39.96], [0.92, 4.22, 38.7], [5.72, 5.88, 37.41], [0.92, 4.22, 36.13], [5.72, 5.88, 34.83], [0.93, 4.22, 33.54], [5.73, 5.88, 32.29], [0.9, 4.21, 31.04], [4.13, 4.22, 41.19], [2.52, 5.88, 39.96], [4.13, 4.22, 38.7], [2.52, 5.88, 37.41], [4.12, 4.22, 36.13], [2.52, 5.88, 34.83], [4.12, 4.22, 33.53], [2.53, 5.87, 32.28], [4.14, 4.21, 31.02], [0.93, 0.9, 41.19], [5.72, 2.56, 39.96], [0.92, 0.9, 38.7], [5.72, 2.56, 37.41], [0.92, 0.9, 36.13], [5.72, 2.56, 34.83], [0.93, 0.9, 33.54], [5.71, 2.57, 32.29], [0.89, 0.92, 31.05], [4.13, 0.9, 41.19], [2.52, 2.56, 39.96], [4.13, 0.9, 38.7], [2.52, 2.56, 37.41], [4.12, 0.9, 36.13], [2.52, 2.56, 34.83], [4.12, 0.9, 33.54], [2.52, 2.56, 32.28], [4.15, 0.92, 31.05]], "largest_force_eV_per_A": 0.028}, "notes_on_the_results": {"warnings": ["The Fermi level has reached r²SCAN's own valence band, whose carriers hold it back, so the barriers are less sure. The edges are read just behind the relaxed atoms."]}, "run_times": ["structure search with the learned potential PET-MAD and D3 (68 atoms): 143 s on 16 vCPUs (AMD EPYC).", "r²SCAN+rVV10 potentials and edges of a bulk crystal in our DFT code (16 atoms): 16 s on 16 vCPUs (Intel Xeon).", "HSE06 band edges of a bulk crystal in our DFT code (16 atoms): 13 s on 16 vCPUs (AMD EPYC).", "r²SCAN+rVV10 relaxation of a slab in our DFT code, 3 runs (32 to 68 atoms): 54 to 243 s each on 16 vCPUs (Intel Xeon).", "r²SCAN+rVV10 single point of a slab in our DFT code, 3 runs (32 to 68 atoms): 42 to 156 s each on 16 vCPUs (Intel Xeon)."]}